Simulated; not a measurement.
{"subject": "Diffusion of O along the coincidence interface of Mo(110) with two sheets of graphene", "series": ["Solutes and the host's own atoms diffusing along the coincidence interface of Mo(110) with two sheets of graphene, in which the moving element changes", "Diffusion of O along interfaces of Mo (bcc), in which the liner or cap changes"], "method": "Plane-wave PAW r²SCAN+rVV10, at a cutoff of 540 eV, with no spin–orbit coupling, zero-point energy, tunnelling or entropy. The periodic cell has 184 sites and one defect, 10.4 Å from its images. Its size is fixed, as are the atoms at its second interface, 13.3 Å away through the Mo and 5.9 Å on the other side. The sheets were kept from sliding as a whole. The perfect crystal's cell has 128 sites, and meshes that are about as dense. A learned potential proposed the defect's forms and the hops between them, some of several atoms at once, from 4.5 Å into the Mo, where heights are negative, to 1.0 Å beyond the interface. The guest wasn't tried on the sites of the C or inside that, where it may lie lower. An optimiser of ours then relaxed on r²SCAN+rVV10's forces the forms that might be lowest, and the forms and saddles of the lowest routes, aiming at 0.03 eV/Å, on 4 k-points and with a Gaussian smearing of 0.25 eV. Those runs had no spin. Hops in which atoms pass from site to site in a ring round the cell were left out. Each relaxed hop was traced from end to end, in steps that move no atom by more than about 1 Å, so a short one may have no points but its ends and its top. No frequencies were calculated. Each energy is a single point on 28 k-points, with a search for lower electronic states, extrapolated from a smearing of 0.15 eV. There the program solves a few k-points and interpolates to the rest, and the search's trials take a coarser mesh. The other methods are such single points on r²SCAN+rVV10's deciding structures, on 28 k-points, scaled to their own volume of Mo: rev-vdW-DF2 (510 eV, lengths × 1.0015) and RPBE+D4 (510 eV, lengths × 0.9959). Lengths, charges and moments are r²SCAN+rVV10's. A route is a chain of hops that carries O on without end, at least partly along the named direction, and its migration barrier is its highest point over that defect's lowest form. Each activation energy counts from the lowest state in its own cell, so where the interface binds the mover it can have a higher one than the crystal and still carry more. An activation energy adds the cost of forming that defect from the lowest state of O in the same cell, with the host's atoms taken from or given to the perfect crystal. O was made to travel only as an interstitial.", "known_errors": "In random cases without a gap, a second search, twice as hard and on another potential, changed the easiest direction's value by 0.03 eV on average (2% of the mean value), and by over 0.1 eV in 4 of 32, and the other direction's by 0.02 eV on average (1% of the mean value), and by over 0.1 eV in 3 of 32. In tests, mostly of metals' grain boundaries, a new search in a cell of about twice the area changed the easiest direction's value by 0.15 eV on average (8% of the mean value), and by over 0.1 eV in 7 of 12, and the other direction's by 0.13 eV on average (6% of the mean value), and by over 0.1 eV in 3 of 11. One ordered boundary or interface at 0 K isn't a real one, which is more disordered and has many routes.", "lab_check": "This sort missed its lab check, of activation energies along wires' interfaces. Differences between liners or caps were off by 0.39 eV, or 128% of their measured size. Real liners and caps are often amorphous, and ours are crystals.", "clean_interface": {"method": "r²SCAN+rVV10", "surface_cells_of_wire_and_partner": [16, 22], "angle_between_their_shortest_lattice_vectors_deg": 6.2, "wire_strain_percent": 0, "partner_principal_strains_percent": [-0.1, -2.6], "wire_thickness_A": 13.3, "partner_thickness_A": 5.9, "wire_atoms_in_a_full_layer": 16, "wire_atoms_added_at_the_interface": 0, "wires_outer_layers": [{"atoms": 16, "spacing_from_the_partners_first_layer_A": 2.43}], "pairs_across_the_interface": {"Mo-C": {"shortest_A": 2.25, "within_2.76_A": {"pairs_per_nm2": 33.1, "mean_A": 2.51}}}, "work_of_separation_J_m2": 0.99, "work_of_parting_one_layer_within_the_wire_J_m2": 6.68, "found_by": "learned potentials' searches over translations and the number of the wire's atoms, with the lowest forms relaxed in r²SCAN+rVV10. The orientation and termination were chosen, and the interface was kept sharp."}, "doubts": ["Some of these results are doubtful; see the notes after them."], "in_the_perfect_crystal": [{"defect": "O on a site", "searched": {"PET-MAD": {"starts": 5, "forms": 1}, "r²SCAN+rVV10": {"forms": 1}}, "forms": [{"form": "A", "O": {"neighbours_A": {"Mo": [2.03, 2.18, 2.18, 2.18, 2.18]}, "next_atom_beyond_those_A": 3.42, "Voronoi_volume_A3": 13.3, "from_the_nearest_Mo_site_A": 1.29, "Bader_charge_e": -1.2}, "over_the_lowest_form_eV": {"r²SCAN+rVV10": 0.0}}], "lowest_form_over_the_lowest_state_of_O_here_eV": {"r²SCAN+rVV10": 0.38, "rev-vdW-DF2": 0.27, "RPBE+D4": 0.48}}, {"defect": "O as an interstitial", "searched": {"PET-MAD": {"starts": 22, "forms": 2, "paths": 24}, "r²SCAN+rVV10": {"forms": 1, "paths": 1, "further_tops_looked_at": 3}}, "forms": [{"form": "A", "O": {"neighbours_A": {"Mo": [1.93, 1.93, 2.21, 2.22, 2.26, 2.28]}, "next_atom_beyond_those_A": 3.5, "Voronoi_volume_A3": 9.7, "Bader_charge_e": -1.29}, "over_the_lowest_form_eV": {"r²SCAN+rVV10": 0.01}}], "lowest_form_over_the_lowest_state_of_O_here_eV": {"r²SCAN+rVV10": 0.0, "rev-vdW-DF2": 0.0, "RPBE+D4": 0.0}, "main_hops": [{"hop": 1, "between_forms": ["A", "A"], "atoms_that_move_A": [["O", 1.6]], "O_at_the_top": {"neighbours_A": {"Mo": [1.95, 1.95, 1.96, 1.96]}, "next_atom_beyond_those_A": 2.86, "Voronoi_volume_A3": 10.1, "Bader_charge_e": -1.24}, "top_over_its_two_ends_eV": {"r²SCAN+rVV10": [-0.01, -0.01]}, "top_over_the_lowest_form_eV": {"r²SCAN+rVV10": 0.0}}], "lowest_route_in_any_direction": {"hops_in_a_repeat": 2, "repeat_A": 3.14, "highest_hop": 1, "migration_barrier_eV": {"r²SCAN+rVV10": 0.01, "rev-vdW-DF2": 0.07, "RPBE+D4": 0.06}}}], "at_the_interface": [{"defect": "O on a site", "searched": {"PET-MAD": {"starts": 48, "forms": 33}, "r²SCAN+rVV10": {"forms": 1}}, "forms": [{"form": "A", "O": {"height_A": -1.09, "neighbours_A": {"Mo": [2.04, 2.14, 2.16, 2.19]}, "next_atom_beyond_those_A": 2.85, "Voronoi_volume_A3": 14.5, "from_the_nearest_Mo_site_A": 1.33, "Bader_charge_e": -1.16}, "over_the_lowest_form_eV": {"r²SCAN+rVV10": 0.0}}], "lowest_form_over_the_lowest_state_of_O_here_eV": {"r²SCAN+rVV10": 0.76, "rev-vdW-DF2": 0.75, "RPBE+D4": 1.47}}, {"defect": "O as an interstitial", "searched": {"PET-MAD": {"starts": 224, "forms": 35, "paths": 109}, "r²SCAN+rVV10": {"forms": 7, "paths": 6, "further_tops_looked_at": 4}}, "forms": [{"form": "A", "O": {"height_A": -0.32, "neighbours_A": {"Mo": [1.97, 1.98, 2.01]}, "next_atom_beyond_those_A": 2.32, "Voronoi_volume_A3": 11.3, "Bader_charge_e": -1.14}, "over_the_lowest_form_eV": {"r²SCAN+rVV10": 0.0}}, {"form": "B", "O": {"height_A": -0.34, "neighbours_A": {"Mo": [1.94, 1.97, 2.02]}, "next_atom_beyond_those_A": 2.3, "Voronoi_volume_A3": 11.1, "Bader_charge_e": -1.14}, "over_the_lowest_form_eV": {"r²SCAN+rVV10": 0.15}}, {"form": "C", "O": {"height_A": -0.36, "neighbours_A": {"Mo": [1.95, 1.97, 2.02]}, "next_atom_beyond_those_A": 2.31, "Voronoi_volume_A3": 11.0, "Bader_charge_e": -1.14}, "over_the_lowest_form_eV": {"r²SCAN+rVV10": 0.33}}, {"form": "D", "O": {"height_A": -0.44, "neighbours_A": {"Mo": [1.98, 1.98]}, "next_atom_beyond_those_A": 2.25, "Voronoi_volume_A3": 11.2, "Bader_charge_e": -1.17}, "over_the_lowest_form_eV": {"r²SCAN+rVV10": 0.41}}, {"form": "E", "O": {"height_A": -0.5, "neighbours_A": {"Mo": [1.98, 1.99]}, "next_atom_beyond_those_A": 2.22, "Voronoi_volume_A3": 10.9, "Bader_charge_e": -1.18}, "over_the_lowest_form_eV": {"r²SCAN+rVV10": 0.72}}, {"form": "F", "O": {"height_A": -0.39, "neighbours_A": {"Mo": [1.92, 1.99, 1.99]}, "next_atom_beyond_those_A": 2.29, "Voronoi_volume_A3": 11.0, "Bader_charge_e": -1.14}, "over_the_lowest_form_eV": {"r²SCAN+rVV10": 0.97}}], "lowest_form_over_the_lowest_state_of_O_here_eV": {"r²SCAN+rVV10": 0.0, "rev-vdW-DF2": 0.0, "RPBE+D4": 0.0}, "main_hops": [{"hop": 1, "between_forms": ["B", "C"], "atoms_that_move_A": [["O", 2.64]], "O_at_the_top": {"height_A": -0.28, "neighbours_A": {"Mo": [1.86, 1.9]}, "next_atom_beyond_those_A": 2.24, "Voronoi_volume_A3": 11.8, "Bader_charge_e": -1.09}, "top_over_its_two_ends_eV": {"r²SCAN+rVV10": [1.41, 1.24]}, "top_over_the_lowest_form_eV": {"r²SCAN+rVV10": 1.57}}, {"hop": 2, "between_forms": ["E", "C"], "atoms_that_move_A": [["O", 2.36]], "O_at_the_top": {"height_A": -0.3, "neighbours_A": {"Mo": [1.87, 1.89]}, "next_atom_beyond_those_A": 2.26, "Voronoi_volume_A3": 11.8, "Bader_charge_e": -1.09}, "top_over_its_two_ends_eV": {"r²SCAN+rVV10": [0.91, 1.3]}, "top_over_the_lowest_form_eV": {"r²SCAN+rVV10": 1.63}}, {"hop": 3, "between_forms": ["F", "E"], "atoms_that_move_A": [["O", 2.08]], "O_at_the_top": {"height_A": -0.32, "neighbours_A": {"Mo": [1.87, 1.89]}, "next_atom_beyond_those_A": 2.44, "Voronoi_volume_A3": 11.5, "Bader_charge_e": -1.1}, "top_over_its_two_ends_eV": {"r²SCAN+rVV10": [0.81, 1.06]}, "top_over_the_lowest_form_eV": {"r²SCAN+rVV10": 1.78}}, {"hop": 4, "between_forms": ["D", "F"], "atoms_that_move_A": [["O", 2.14]], "O_at_the_top": {"height_A": -0.33, "neighbours_A": {"Mo": [1.87, 1.88]}, "next_atom_beyond_those_A": 2.3, "Voronoi_volume_A3": 11.7, "Bader_charge_e": -1.09}, "top_over_its_two_ends_eV": {"r²SCAN+rVV10": [1.38, 0.81]}, "top_over_the_lowest_form_eV": {"r²SCAN+rVV10": 1.79}}], "lowest_route_along_[-111]": {"hops_in_a_repeat": 6, "repeat_A": {"[-111]": 1.82, "[1-12]": 10.27}, "highest_hop": 4, "migration_barrier_eV": {"r²SCAN+rVV10": 1.79, "rev-vdW-DF2": 1.72, "RPBE+D4": 1.43}}, "lowest_route_along_[1-12]": {"hops_in_a_repeat": 6, "repeat_A": {"[-111]": 1.82, "[1-12]": 10.27}, "highest_hop": 4, "migration_barrier_eV": {"r²SCAN+rVV10": 1.79, "rev-vdW-DF2": 1.72, "RPBE+D4": 1.43}}}], "result": {"in the perfect crystal": {"carried_in_r²SCAN+rVV10_by": "O as an interstitial", "activation_energy_eV": {"r²SCAN+rVV10": 0.01, "rev-vdW-DF2": 0.07, "RPBE+D4": 0.06}}, "along [-111]": {"carried_in_r²SCAN+rVV10_by": "O as an interstitial", "activation_energy_eV": {"r²SCAN+rVV10": 1.79, "rev-vdW-DF2": 1.72, "RPBE+D4": 1.43}}, "along [1-12]": {"carried_in_r²SCAN+rVV10_by": "O as an interstitial", "activation_energy_eV": {"r²SCAN+rVV10": 1.79, "rev-vdW-DF2": 1.72, "RPBE+D4": 1.43}}, "segregation_energy_eV_negative_if_bound": {"r²SCAN+rVV10": -3.12, "rev-vdW-DF2": -2.92, "RPBE+D4": -3.38}, "easiest_top_over_the_lowest_state_in_the_perfect_crystal_eV": {"r²SCAN+rVV10": -1.34, "rev-vdW-DF2": -1.19, "RPBE+D4": -1.95}, "easiest_direction_less_the_perfect_crystal_eV": {"r²SCAN+rVV10": 1.78, "rev-vdW-DF2": 1.65, "RPBE+D4": 1.37}, "agreement": "The methods agree on the sign. In r²SCAN+rVV10, rev-vdW-DF2 and RPBE+D4 the activation energy is higher along the interface. They span 0.41 eV, or 23% of the largest.", "with_the_segregation_energy_counted": {"about": "That difference plus the segregation energy is the change in the activation energy of the flux of O, while it's dilute and in equilibrium with the perfect crystal. A strongly bound one soon fills its sites, and then gains less.", "easiest_direction_less_the_perfect_crystal_eV": {"r²SCAN+rVV10": -1.35, "rev-vdW-DF2": -1.27, "RPBE+D4": -2.0}, "agreement": "The methods agree on the sign. In r²SCAN+rVV10, rev-vdW-DF2 and RPBE+D4 that flux has a lower activation energy along the interface. They span 0.73 eV, or 36% of the largest."}, "log10_rates": {"about": "The common logarithm of (kT/h) exp(−E/kT), per second, with that activation energy as E. The prefactor is assumed, and entropies and correlation are left out, so it may be off by a few powers of ten.", "at_100_C": {"easiest direction": {"r²SCAN+rVV10": -11.3, "rev-vdW-DF2": -10.3, "RPBE+D4": -6.4, "spread": 4.9}, "perfect crystal": {"r²SCAN+rVV10": 12.8, "rev-vdW-DF2": 11.9, "RPBE+D4": 12.1, "spread": 0.9}}, "at_400_C": {"easiest direction": {"r²SCAN+rVV10": -0.3, "rev-vdW-DF2": 0.3, "RPBE+D4": 2.4, "spread": 2.7}, "perfect crystal": {"r²SCAN+rVV10": 13.1, "rev-vdW-DF2": 12.6, "RPBE+D4": 12.7, "spread": 0.5}}}}, "structures": {"of": "O as an interstitial, at the interface, relaxed in r²SCAN+rVV10", "cell_A": [[1.8149, 10.2666, 0.0], [-9.9819, 5.1333, 0.0], [1.5356, -0.8638, 19.158]], "interface_at_z_A": 9.58, "symbols": "Mo Mo Mo Mo Mo Mo Mo Mo Mo Mo Mo Mo Mo Mo Mo Mo C C C C C C C C C C C C C C C C C C C C C C C C C C C C C C C C C C C C C C C C C C C C Mo Mo Mo Mo Mo Mo Mo Mo Mo Mo Mo Mo Mo Mo Mo Mo Mo Mo Mo Mo Mo Mo Mo Mo Mo Mo Mo Mo Mo Mo Mo Mo Mo Mo Mo Mo Mo Mo Mo Mo Mo Mo Mo Mo Mo Mo Mo Mo Mo Mo Mo Mo Mo Mo Mo Mo Mo Mo Mo Mo Mo Mo Mo Mo Mo Mo Mo Mo Mo Mo Mo Mo Mo Mo Mo Mo Mo Mo Mo Mo C C C C C C C C C C C C C C C C C C C C C C C C C C C C C C C C C C C C C C C C C C C C O", "lowest_form_A": [[-5.23, 4.49, 16.46], [-6.16, 7.08, 16.45], [-1.6, 1.9, 16.57], [-2.49, 4.47, 16.54], [-3.43, 7.04, 16.46], [-4.33, 9.64, 16.54], [-5.24, 12.2, 16.53], [-7.96, 4.52, 16.47], [1.08, 1.96, 16.54], [0.21, 4.52, 16.55], [-0.71, 7.07, 16.53], [-1.64, 9.65, 16.5], [-2.53, 12.22, 16.48], [-7.04, 9.61, 16.46], [2.04, 7.05, 16.48], [1.11, 9.61, 16.55], [-6.44, 11.73, 13.68], [-5.47, 10.73, 13.52], [-4.09, 11.02, 13.56], [-3.12, 10.02, 13.72], [-1.77, 10.31, 14.09], [-0.78, 9.33, 14.22], [0.62, 9.62, 14.3], [1.61, 8.63, 14.22], [-5.86, 9.4, 13.68], [-4.89, 8.4, 13.66], [-3.52, 8.69, 13.7], [-2.56, 7.7, 13.98], [-1.18, 7.99, 14.18], [-0.19, 7.0, 14.26], [1.21, 7.29, 14.19], [2.19, 6.3, 14.02], [-7.6, 7.77, 14.23], [-6.64, 6.76, 14.11], [-5.28, 7.09, 13.94], [-4.32, 6.07, 14.05], [-2.96, 6.37, 14.09], [-1.99, 5.36, 14.28], [-0.59, 5.66, 14.36], [0.4, 4.66, 14.29], [1.79, 4.97, 14.17], [-7.2, 9.11, 14.05], [-7.05, 5.42, 14.1], [-6.09, 4.4, 14.0], [-4.73, 4.73, 14.13], [-3.77, 3.72, 14.28], [-2.39, 4.03, 14.28], [-1.4, 3.03, 14.4], [0.0, 3.32, 14.39], [1.0, 2.32, 14.28], [-4.66, 13.35, 13.74], [-3.7, 12.34, 13.77], [-4.17, 2.38, 14.13], [-1.37, 11.65, 14.26], [-1.8, 1.7, 14.33], [-0.8, 0.7, 14.41], [0.6, 0.99, 14.32], [-8.41, 5.11, 14.13], [-6.99, 14.05, 14.03], [-6.04, 13.06, 13.74], [-6.17, 3.21, 18.64], [-7.05, 5.77, 18.64], [-0.72, 10.9, 18.68], [-3.45, 3.2, 18.68], [-4.34, 5.78, 18.63], [-5.23, 8.35, 18.64], [-6.15, 10.92, 18.65], [2.92, 8.35, 18.67], [0.21, 0.64, 18.7], [-0.7, 3.21, 18.72], [-1.61, 5.78, 18.7], [-2.52, 8.33, 18.66], [-3.44, 10.9, 18.66], [2.05, 3.22, 18.67], [1.13, 5.78, 18.67], [0.2, 8.34, 18.68], [-6.78, 13.05, 1.72], [-9.5, 5.34, 1.72], [-3.15, 10.48, 1.73], [-4.06, 13.05, 1.72], [-6.78, 5.36, 1.72], [-7.69, 7.91, 1.72], [-8.59, 10.48, 1.73], [0.48, 7.92, 1.73], [-0.43, 10.48, 1.74], [-3.15, 2.78, 1.74], [-4.07, 5.36, 1.73], [-4.97, 7.92, 1.72], [-5.88, 10.48, 1.72], [-0.42, 2.78, 1.73], [-1.33, 5.35, 1.74], [-2.24, 7.91, 1.73], [-7.7, 11.76, 3.95], [1.39, 9.18, 3.94], [-4.06, 9.19, 3.94], [-4.97, 11.76, 3.94], [-7.69, 4.06, 3.95], [-8.6, 6.62, 3.95], [0.48, 4.06, 3.95], [-0.43, 6.63, 3.96], [-1.33, 9.19, 3.96], [-2.25, 11.76, 3.94], [-4.97, 4.07, 3.94], [-5.88, 6.63, 3.93], [-6.78, 9.19, 3.94], [-1.34, 1.49, 3.95], [-2.24, 4.06, 3.95], [-3.15, 6.62, 3.95], [1.38, 5.33, 6.15], [0.47, 7.9, 6.21], [-4.97, 7.91, 6.14], [-5.88, 10.47, 6.12], [-6.79, 13.03, 6.15], [0.48, 0.18, 6.18], [-0.42, 2.75, 6.17], [-1.35, 5.34, 6.21], [-2.25, 7.89, 6.2], [-3.13, 10.49, 6.15], [-4.05, 13.06, 6.15], [-6.79, 5.33, 6.16], [-7.69, 7.88, 6.16], [-0.42, 10.44, 6.14], [-3.15, 2.78, 6.17], [-4.09, 5.36, 6.15], [0.52, 4.04, 8.34], [-0.41, 6.58, 8.4], [-5.87, 6.62, 8.33], [-6.8, 9.17, 8.32], [-7.68, 11.68, 8.32], [1.36, 9.14, 8.4], [-1.34, 1.4, 8.28], [-2.35, 4.11, 8.29], [-3.16, 6.66, 8.38], [-4.08, 9.24, 8.29], [-4.97, 11.79, 8.28], [-7.7, 4.07, 8.33], [-8.53, 6.56, 8.36], [-1.36, 9.2, 8.36], [-2.23, 11.73, 8.34], [-4.96, 4.05, 8.34], [-7.08, 12.68, 10.55], [-7.48, 11.35, 10.62], [-4.68, 11.97, 10.5], [-5.09, 10.63, 10.4], [-2.29, 11.3, 10.69], [-2.7, 9.95, 10.5], [0.01, 10.59, 11.13], [-0.38, 9.28, 10.79], [-6.5, 10.34, 10.46], [-6.9, 9.01, 10.6], [-4.09, 9.63, 10.51], [-4.49, 8.3, 10.5], [-1.73, 8.94, 10.64], [-2.14, 7.59, 10.7], [0.58, 8.25, 10.77], [0.17, 6.91, 10.82], [-8.27, 8.71, 10.93], [1.32, 2.24, 11.08], [-5.9, 8.01, 10.48], [-6.3, 6.67, 10.62], [-3.51, 7.29, 10.7], [-3.91, 5.96, 10.86], [-1.19, 6.58, 10.94], [-1.58, 5.28, 11.3], [1.14, 5.9, 10.83], [0.74, 4.58, 11.1], [-7.7, 6.39, 10.77], [-8.09, 5.05, 10.75], [-5.3, 5.68, 10.68], [-5.69, 4.34, 10.67], [-2.96, 4.97, 11.2], [-3.36, 3.64, 11.2], [-0.61, 4.29, 11.46], [-1.01, 2.95, 11.58], [-7.1, 4.05, 10.57], [-5.68, 12.97, 10.46], [-4.7, 3.35, 10.8], [-3.29, 12.28, 10.6], [-2.4, 2.64, 11.44], [-0.96, 11.6, 11.13], [-0.02, 1.94, 11.43], [-0.43, 0.62, 11.26], [2.34, 9.89, 10.95], [1.94, 8.57, 10.77], [-0.98, 3.09, 9.26]], "top_of_the_easiest_route_A": [[-5.23, 4.49, 16.46], [-6.16, 7.08, 16.45], [-1.6, 1.9, 16.57], [-2.49, 4.47, 16.54], [-3.43, 7.04, 16.46], [-4.33, 9.64, 16.54], [-5.24, 12.2, 16.53], [-7.96, 4.52, 16.47], [1.08, 1.96, 16.54], [0.21, 4.52, 16.55], [-0.71, 7.07, 16.53], [-1.64, 9.65, 16.5], [-2.53, 12.22, 16.48], [-7.04, 9.61, 16.46], [2.04, 7.05, 16.48], [1.11, 9.61, 16.55], [-6.44, 11.73, 13.68], [-5.47, 10.73, 13.52], [-4.09, 11.02, 13.56], [-3.12, 10.02, 13.72], [-1.77, 10.31, 14.09], [-0.78, 9.33, 14.22], [0.62, 9.62, 14.3], [1.61, 8.63, 14.22], [-5.86, 9.4, 13.68], [-4.89, 8.4, 13.66], [-3.52, 8.69, 13.7], [-2.56, 7.7, 13.98], [-1.18, 7.99, 14.18], [-0.19, 7.0, 14.26], [1.21, 7.29, 14.19], [2.19, 6.3, 14.02], [-7.6, 7.77, 14.23], [-6.64, 6.76, 14.11], [-5.28, 7.09, 13.94], [-4.32, 6.07, 14.05], [-2.96, 6.37, 14.09], [-1.99, 5.36, 14.28], [-0.59, 5.66, 14.36], [0.4, 4.66, 14.29], [1.79, 4.97, 14.17], [-7.2, 9.11, 14.05], [-7.05, 5.42, 14.1], [-6.09, 4.4, 14.0], [-4.73, 4.73, 14.13], [-3.77, 3.72, 14.28], [-2.39, 4.03, 14.28], [-1.4, 3.03, 14.4], [0.0, 3.32, 14.39], [1.0, 2.32, 14.28], [-4.66, 13.35, 13.74], [-3.7, 12.34, 13.77], [-4.17, 2.38, 14.13], [-1.37, 11.65, 14.26], [-1.8, 1.7, 14.33], [-0.8, 0.7, 14.41], [0.6, 0.99, 14.32], [-8.41, 5.11, 14.13], [-6.99, 14.05, 14.03], [-6.04, 13.06, 13.74], [-6.15, 3.21, 18.64], [-7.04, 5.77, 18.63], [-0.71, 10.89, 18.68], [-3.44, 3.2, 18.67], [-4.32, 5.78, 18.63], [-5.21, 8.35, 18.63], [-6.13, 10.92, 18.64], [2.93, 8.35, 18.66], [0.22, 0.64, 18.7], [-0.69, 3.21, 18.71], [-1.6, 5.77, 18.69], [-2.5, 8.33, 18.66], [-3.42, 10.9, 18.65], [2.06, 3.22, 18.66], [1.14, 5.78, 18.67], [0.22, 8.34, 18.67], [-6.75, 13.04, 1.71], [-9.47, 5.34, 1.71], [-3.12, 10.47, 1.73], [-4.03, 13.05, 1.72], [-6.76, 5.35, 1.71], [-7.66, 7.91, 1.7], [-8.56, 10.48, 1.71], [0.51, 7.91, 1.72], [-0.4, 10.48, 1.73], [-3.13, 2.78, 1.73], [-4.04, 5.35, 1.72], [-4.94, 7.92, 1.71], [-5.84, 10.48, 1.71], [-0.39, 2.77, 1.72], [-1.3, 5.34, 1.72], [-2.21, 7.91, 1.72], [-7.64, 11.76, 3.92], [1.43, 9.19, 3.93], [-4.01, 9.18, 3.93], [-4.92, 11.75, 3.93], [-7.65, 4.06, 3.93], [-8.56, 6.62, 3.93], [0.52, 4.05, 3.93], [-0.38, 6.62, 3.93], [-1.29, 9.18, 3.94], [-2.2, 11.75, 3.94], [-4.93, 4.05, 3.92], [-5.84, 6.62, 3.92], [-6.74, 9.19, 3.91], [-1.29, 1.48, 3.94], [-2.2, 4.05, 3.93], [-3.11, 6.62, 3.92], [1.47, 5.29, 6.1], [0.56, 7.9, 6.14], [-4.95, 7.92, 6.11], [-5.82, 10.47, 6.13], [-6.72, 13.02, 6.13], [0.52, 0.18, 6.16], [-0.37, 2.75, 6.16], [-1.28, 5.31, 6.14], [-2.2, 7.9, 6.15], [-3.09, 10.46, 6.15], [-3.98, 13.04, 6.14], [-6.74, 5.34, 6.14], [-7.66, 7.89, 6.15], [-0.37, 10.45, 6.19], [-3.08, 2.76, 6.17], [-4.04, 5.34, 6.11], [0.58, 4.06, 8.35], [-0.15, 6.54, 8.18], [-5.85, 6.62, 8.32], [-6.72, 9.18, 8.32], [-7.58, 11.76, 8.35], [1.46, 9.17, 8.32], [-1.28, 1.43, 8.34], [-2.18, 4.0, 8.27], [-3.25, 6.62, 8.22], [-4.03, 9.19, 8.35], [-4.87, 11.79, 8.27], [-7.62, 4.08, 8.29], [-8.57, 6.65, 8.32], [-1.33, 9.12, 8.34], [-2.17, 11.69, 8.32], [-4.88, 4.05, 8.31], [-7.09, 12.66, 10.61], [-7.49, 11.34, 10.7], [-4.69, 11.96, 10.48], [-5.08, 10.62, 10.43], [-2.31, 11.27, 10.62], [-2.71, 9.9, 10.62], [0.0, 10.57, 10.97], [-0.4, 9.24, 11.04], [-6.5, 10.34, 10.48], [-6.88, 9.01, 10.58], [-4.1, 9.61, 10.61], [-4.48, 8.28, 10.71], [-1.76, 8.92, 11.01], [-2.18, 7.62, 11.34], [0.57, 8.23, 11.14], [0.18, 6.91, 11.31], [-8.28, 8.72, 10.68], [1.31, 2.23, 10.73], [-5.88, 8.0, 10.55], [-6.28, 6.66, 10.61], [-3.53, 7.3, 11.1], [-3.93, 5.98, 11.09], [-1.2, 6.61, 11.5], [-1.6, 5.28, 11.46], [1.13, 5.91, 11.02], [0.74, 4.57, 11.0], [-7.68, 6.37, 10.57], [-8.09, 5.03, 10.55], [-5.28, 5.67, 10.72], [-5.69, 4.34, 10.6], [-2.97, 4.97, 11.27], [-3.34, 3.66, 11.0], [-0.62, 4.27, 11.27], [-1.01, 2.94, 11.19], [-7.09, 4.03, 10.52], [-5.69, 12.96, 10.42], [-4.7, 3.35, 10.66], [-3.29, 12.27, 10.49], [-2.38, 2.65, 11.06], [-0.96, 11.59, 10.85], [-0.05, 1.94, 10.98], [-0.45, 0.61, 10.93], [2.32, 9.86, 10.74], [1.92, 8.53, 10.82], [-1.68, 6.59, 9.25]]}, "notes_on_the_results": {"doubts": ["For O on a site, at the interface: in RPBE+D4, the program warns that its dispersion energy in the cell without the defect may not compare with other structures'.", "For O on a site, at the interface: in RPBE+D4, the program warns that its dispersion energy at its lowest form may not compare with other structures'.", "For O as an interstitial, at the interface: in RPBE+D4, the program warns that its dispersion energy in the cell without the defect may not compare with other structures'.", "For O as an interstitial, at the interface: in RPBE+D4, the program warns that its dispersion energy at its lowest form may not compare with other structures'.", "For O as an interstitial, at the interface: in RPBE+D4, the program warns that its dispersion energy at its highest point along [-111] may not compare with other structures'.", "For O as an interstitial, at the interface: in RPBE+D4, the program warns that its dispersion energy at its highest point along [1-12] may not compare with other structures'.", "For O as an interstitial, in the perfect crystal: its path is nearly flat, and in r²SCAN+rVV10, rev-vdW-DF2 and RPBE+D4 the point that the search took for its top lies under its lowest form, so the energies count from that point, and the barrier is the size of their difference."]}, "run_times": ["r²SCAN+rVV10 stresses of the perfect crystal, for its lattice, in the DFT code (1 atoms): 11 s on 16 vCPUs (AMD EPYC).", "search for forms and paths on the learned potential PET-MAD, 11 runs (128 to 185 atoms): 3 to 566 s each on 8 vCPUs (AMD EPYC, Intel Xeon).", "search for forms and paths on the learned potential PET-MAD (185 atoms): 3,910 s on 16 vCPUs (AMD EPYC).", "r²SCAN+rVV10 relaxations of forms, paths and saddles in the DFT code, 19 runs (128 to 185 atoms): 350 to 4,031 s each on 8 vCPUs (AMD EPYC, Intel Xeon).", "r²SCAN+rVV10 single point, with a search for lower electronic states, in the DFT code, 6 runs (128 to 184 atoms): 35 to 52 s each on one H100.", "rev-vdW-DF2 stresses of the perfect crystal, for its lattice, in the DFT code (1 atoms): 12 s on 16 vCPUs (AMD EPYC).", "rev-vdW-DF2 single point, with a search for lower electronic states, in the DFT code, 9 runs (128 to 185 atoms): 19 to 36 s each on one H100.", "RPBE+D4 stresses of the perfect crystal, for its lattice, in the DFT code (1 atoms): 9 s on 16 vCPUs (AMD EPYC).", "RPBE+D4 single point, with a search for lower electronic states, in the DFT code, 9 runs (128 to 185 atoms): 28 to 36 s each on one H100.", "r²SCAN+rVV10 single point, with a search for lower electronic states, in the DFT code, 10 runs (185 atoms): 677 to 1,836 s each on 16 vCPUs (AMD EPYC, Intel Xeon, Intel Xeon 6975P-C)."]}